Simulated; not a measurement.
{"formula": "Fr5H3Br2", "space_group": "C2/m", "property": "band gap", "method": {"name": "HSE06, without phonons or spin–orbit coupling, but for the values that name the coupling", "program": "dft", "known_error": "In our tests on 150 semiconductors to which it gave 1 to 4 eV, HSE06 missed the measured gap by 0.3 eV on average, and was up to about 1 eV too narrow in ionic ones."}, "notes": ["The change that spin–orbit coupling makes to the gap is from HSE06 made self-consistent with it.", "Coordinates of k are in the reciprocal axes of the conventional cell.", "The remaining notes are on the crystal's structure and ground state.", "Nearly all the compounds of Fr from which the hull is built are copies of like elements' compounds, so a missing competing phase is likelier than usual."], "structure": {"cell": {"a": 16.983, "b": 4.777, "c": 12.08, "beta": 125.43}, "sites": [["Fr", "2a", 0, 0, 0], ["Fr", "4i", 0.0829, 0, 0.4123], ["Fr", "4i", 0.3043, 0, 0.1869], ["H", "2d", 0, 0.5, 0.5], ["H", "4i", 0.1155, 0, 0.8756], ["Br", "4i", 0.3295, 0, 0.7315]], "relaxed_in": "r²SCAN+rVV10", "starting_structure": "a guess, made by putting other elements into another crystal's structure, with its cell estimated from like compounds, by learned potentials and a fit to DFT's volumes"}, "values": {"band_gap_eV": 3.44, "gap_type": "indirect", "valence_top_at": "zone-boundary point k = (0.5, 0.5, 0)", "conduction_bottom_at": "zone-boundary point k = (1, 0, −0.5)", "least_direct_gap_eV": 3.62, "least_direct_gap_at": "zone-boundary point k = (0.5, 0.5, 0)", "band_gap_with_spin_orbit_eV": 3.42, "least_direct_gap_with_spin_orbit_eV": 3.6}, "ground_state": {"method": "r²SCAN+rVV10", "program": "dft", "energy_above_hull_meV_per_atom": 34, "band_gap_eV": 2.8, "band_gap_with_spin_orbit_eV": 2.79, "magnetic_order": "none"}, "run_times": {"this_property": ["HSE06 single point with band energies, 2 runs (10 atoms): 22 s (24 k-points, bands at 1 k-point) and 44 s (16 k-points, bands at 2 k-points) on 16 vCPUs (Intel Xeon).", "HSE06+SOC single point with band energies (10 atoms, 16 k-points, bands at 2 k-points): 28 min on 32 vCPUs (Intel Xeon).", "Together these used 15 vCPU-hours."]}}